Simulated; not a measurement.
{"formula": "Cs2Pb2Ti2O7", "space_group": "P-3m1", "property": "orbital make-up of the electronic states", "method": {"name": "r²SCAN, with Löwdin's projections of the states", "program": "our DFT code", "known_error": "In our tests on 61 crystals, our DFT code and VASP agreed within 0.05 eV on a centre and 1 point on a share nine times in ten, but another choice of orbitals often changes a share by 10 to 60% of itself, and typically moves a centre by 0.1 eV, or by 0.3 for an early metal's d and 0.7 for a metal's p."}, "notes": ["Our DFT code projects the states on free atoms' orbitals, made orthogonal by Löwdin's method, and our own script averages over energy, so counts and shares are approximate.", "A shell's centre is the mean energy of the middle 80% of its filled states, over all its element's atoms, and its marks are the means around their 10% and 90% points. Its count includes its share of the bonds, so a formally empty shell has one too.", "What a shell has below the lowest energy that is counted, as in the 2s bands of N, O and F, is left out, so its count can be short.", "Energies are from the valence-band top, and states are counted down to −12 eV, or −17 for Cs 5p and Pb 6s. A shell may have gaps between its marks, so its centre is a mean and needn't be a level. Weight in a distant band can pull a mark far out, and the centre too.", "The shares of the highest filled and the lowest empty state are means over any states that are degenerate with them. Those within 0.3 eV can differ, since a flatter band nearby can outweigh that state.", "The rest of the states lies in shells that aren't named, such as most elements' outer s, or in no orbital, as between the atoms. Most metals' empty p shells aren't projected on, so their neighbours' counts and shares take in part of that weight.", "The empty d shell of Cs isn't projected on, so the other atoms' shares take in part of that weight.", "These states are calculated without spin–orbit coupling, which would split Cs 5p and Pb 6p.", "The remaining notes are on the crystal's structure and ground state.", "In a wide-gap oxide of Ti, V, Nb, Ta, Mo or W, the gap in r²SCAN is typically 0 to 15% below the measured edge of absorption, by our tests.", "With spin–orbit coupling a gap in r²SCAN is usually too narrow, so it needn't be nearer the real one than the gap without."], "structure": {"cell": {"a": 6.086, "c": 8.642}, "sites": [["Cs", "2d", "1/3", "2/3", 0.4082], ["Pb", "2d", "1/3", "2/3", 0.8685], ["Ti", "2c", 0, 0, 0.2132], ["O", "1a", 0, 0, 0], ["O", "6i", 0.163, 0.837, 0.7208]], "relaxed_in": "r²SCAN", "starting_structure": "a guess, made by putting other elements into another crystal's structure, and relaxing or resizing it with learned potentials"}, "values": {"filled_shells": {"Cs 5p": {"electrons_per_atom": 5.9, "centre_eV": -6.38, "lower_mark_eV": -6.8, "upper_mark_eV": -5.6}, "Pb 6s": {"electrons_per_atom": 1.7, "centre_eV": -5.26, "lower_mark_eV": -6.6, "upper_mark_eV": -0.3}, "Pb 6p": {"electrons_per_atom": 1.1, "centre_eV": -1.98, "lower_mark_eV": -3.5, "upper_mark_eV": -0.2}, "Ti 3d": {"electrons_per_atom": 2.1, "centre_eV": -2.29, "lower_mark_eV": -3.6, "upper_mark_eV": -1.3}, "O 2p": {"electrons_per_atom": 5.0, "centre_eV": -1.63, "lower_mark_eV": -3.4, "upper_mark_eV": -0.4}}, "shares_within_0.3_eV_of_the_valence_band_top_percent": {"O 2p": 68, "Pb 6s": 15, "Pb 6p": 10, "Ti 3d": 4, "the rest": 4}, "shares_within_0.3_eV_of_the_conduction_band_bottom_percent": {"Pb 6p": 52, "Ti 3d": 27, "O 2p": 6, "Pb 6s": 1, "the rest": 15}, "shares_of_the_highest_filled_state_percent": {"O 2p": 54, "Pb 6s": 27, "Pb 6p": 14, "Ti 3d": 1, "the rest": 3}, "shares_of_the_lowest_empty_state_percent": {"Pb 6p": 59, "O 2p": 8, "Ti 3d": 8, "the rest": 26}}, "ground_state": {"method": "r²SCAN", "program": "our DFT code", "energy_above_hull_meV_per_atom": 0, "magnetic_order": "none"}, "notes_on_the_results": {"notes": ["The highest energy at which Cs 5p holds most of the states is −5.84 eV, and the next band begins 2.50 eV above that."]}, "run_times": {"this_property": ["Our DFT code, r²SCAN single point with density of states (13 atoms, 75 k-points, 847-point k-mesh for the density of states): 16 s on 16 vCPUs (Intel Xeon)."]}}